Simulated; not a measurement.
{"formula": "Ca2RuRh3Si4", "space_group": "P-4m2", "property": "orbital make-up of the electronic states", "method": {"name": "r²SCAN, with Löwdin's projections of the states", "program": "our DFT code", "known_error": "In our tests on 61 crystals, our DFT code and VASP agreed within 0.05 eV on a centre and 1 point on a share nine times in ten, but another choice of orbitals often changes a share by 10 to 60% of itself, and typically moves a centre by 0.1 eV, or by 0.3 for an early metal's d and 0.7 for a metal's p."}, "notes": ["Our DFT code projects the states on free atoms' orbitals, made orthogonal by Löwdin's method, and our own script averages over energy, so counts and shares are approximate.", "A shell's centre is the mean energy of the middle 80% of its filled states, over all its element's atoms, and its marks are the means around their 10% and 90% points. Its count includes its share of the bonds, so a formally empty shell has one too.", "Energies are from the Fermi level, and states are counted down to −12 eV, or −17 for Si 3p. A shell may have gaps between its marks, so its centre is a mean and needn't be a level. Weight in a distant band can pull a mark far out, and the centre too.", "Densities of states are of both spins, and are converged to about 5%, except beside narrow peaks and in dips. Those at the Fermi level are averaged over about 0.1 eV, so beside a steep edge they take in its tail.", "The rest of the states lies in shells that aren't named, such as most elements' outer s, or in no orbital, as between the atoms. Most metals' empty p shells aren't projected on, so their neighbours' counts and shares take in part of that weight.", "The empty d shell of Ca is projected on for the shares, and not for the counts.", "The d shell of Ca is wide enough to take in part of the neighbours' states, so its weight at the Fermi level can be too high."], "values": {"filled_shells": {"Ru 4d": {"electrons_per_atom": 7.7, "centre_eV": -2.52, "lower_mark_eV": -5.2, "upper_mark_eV": -0.9}, "Rh 4d": {"electrons_per_atom": 8.5, "centre_eV": -3.27, "lower_mark_eV": -5.4, "upper_mark_eV": -1.5}, "Si 3p": {"electrons_per_atom": 2.9, "centre_eV": -3.68, "lower_mark_eV": -6.1, "upper_mark_eV": -1.0}}, "states_at_the_fermi_level_per_eV_per_atom": 0.33, "mean_states_per_eV_per_atom_in_ranges_from_the_fermi_level": {"−1.5 to 0 eV": 0.44, "−0.3 to 0 eV": 0.37, "0 to 0.3 eV": 0.32, "0 to 1.5 eV": 0.4}, "shares_at_the_fermi_level_percent": {"Si 3p": 28, "Rh 4d": 23, "Ca 3d": 16, "Ru 4d": 16, "the rest": 16}, "states_at_the_fermi_level_per_eV_per_atom_of_its_element": {"Ca 3d": 0.27, "Ru 4d": 0.52, "Rh 4d": 0.26, "Si 3p": 0.23}}, "structure": {"cell": {"a": 4.103, "c": 9.913}, "sites": [["Ca", "2g", 0, 0.5, 0.2475], ["Ru", "1a", 0, 0, 0], ["Rh", "1b", 0.5, 0.5, 0], ["Rh", "1c", 0.5, 0.5, 0.5], ["Rh", "1d", 0, 0, 0.5], ["Si", "2g", 0, 0.5, 0.6226], ["Si", "2g", 0, 0.5, 0.8823]], "relaxed_in": "r²SCAN", "starting_structure": "a guess, made by putting other elements into another crystal's structure, and relaxing or resizing it with learned potentials"}, "ground_state": {"method": "r²SCAN", "program": "our DFT code", "energy_above_hull_meV_per_atom": 2, "magnetic_order": "none"}, "notes_on_the_results": {"notes": ["Within 1.5 eV of the Fermi level the density of states, per eV and atom and averaged over about 0.1 eV, is highest (0.65) at −1.25 eV. Within 1.5 eV of the Fermi level it is lowest (0.30) at −0.80 eV."]}, "run_times": {"this_property": ["Our DFT code, r²SCAN single point with density of states, 2 runs (10 atoms, 324 k-points, 1,792-point k-mesh for the density of states): 25 to 28 s each on 16 vCPUs (AMD EPYC).", "Of these, the runs added for the analysis of the shells (methods run: r²SCAN) used 7.5 vCPU-minutes.", "Of these, the runs added for the analysis of the Fermi level (methods run: r²SCAN) used 6.7 vCPU-minutes.", "A calculation may also rest on runs that weren't added for it."]}}